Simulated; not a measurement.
{"formula": "Ag2PdF6", "space_group": "P-31m", "property": "Bader charges", "method": {"name": "r²SCAN, with Bader's analysis of the density", "program": "our DFT code", "known_error": "In our tests on over 100 crystals, our DFT code's and VASP's mean charges of an element differed by 0.01 e in the median, and by about 0.3 e at most, in perchlorates, where our DFT code's match a calculation with all the electrons."}, "notes": ["A Bader charge is not an oxidation state: in a salt it's usually smaller, and in an alloy it also counts how the atoms share the space.", "Our own script averages the atoms' charges, and gives any maximum of the density on a bond between two like atoms of a non-metal or metalloid to those atoms.", "The remaining notes are on the crystal's structure and ground state.", "r²SCAN puts Cu's and Ag's filled d levels too high, so such a compound's gap is typically 1 to 2 eV too narrow, and can close."], "values": {"mean_charges_e": {"Ag": 0.93, "Pd": 1.79, "F": -0.61}, "mean_basin_volumes_Å3": {"Ag": 17.4, "Pd": 11.0, "F": 13.6}}, "structure": {"cell": {"a": 5.489, "c": 4.889}, "sites": [["Ag", "2c", "1/3", "2/3", 0], ["Pd", "1b", 0, 0, 0.5], ["F", "6k", 0.2909, 0, 0.2701]], "relaxed_in": "r²SCAN", "starting_structure": "a guess, made by putting other elements into another crystal's structure, and relaxing or resizing it with learned potentials"}, "ground_state": {"method": "r²SCAN", "program": "our DFT code", "energy_above_hull_meV_per_atom": 0, "magnetic_order": "none"}, "notes_on_the_results": {"notes": ["The remaining notes are on the crystal's structure and ground state.", "The crystal's relaxation began in space group P-3 with 9 atoms in the primitive cell, and ended within 0.03 Å of the higher symmetry of space group P-31m."]}, "run_times": {"this_property": ["Our DFT code, r²SCAN single point with Bader charges (9 atoms, 324 k-points): 11 s on 4 vCPUs (AMD EPYC)."]}}